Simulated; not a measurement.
{"formula": "Pb3Zn3PoO6(PO4)2", "space_group": "P321", "property": "band gap", "method": {"name": "HSE06, without phonons or spin–orbit coupling, but for the values that name the coupling", "program": "dft", "known_error": "In our tests on 150 semiconductors to which it gave 1 to 4 eV, HSE06 missed the measured gap by 0.3 eV on average, and was up to about 1 eV too narrow in ionic ones."}, "notes": ["HSE06's band edges were sought on its k-mesh, at points where the ground state's bands lie at or near their edges, and where its own levels pointed to a narrower gap. So a place that symmetry doesn't fix is usually taken from those bands, and is only rough.", "The change that spin–orbit coupling makes to the gap is from HSE06 made self-consistent with it.", "Coordinates of k are in the reciprocal axes of the conventional cell.", "The remaining notes are on the crystal's structure and ground state.", "Nearly all the compounds of Po from which the hull is built are copies of like elements' compounds, so a missing competing phase is likelier than usual."], "structure": {"cell": {"a": 8.452, "c": 5.233}, "sites": [["Pb", "3e", 0.4128, 0, 0], ["Zn", "3f", 0.7459, 0, 0.5], ["P", "2d", "1/3", "2/3", 0.447], ["Po", "1a", 0, 0, 0], ["O", "2d", "1/3", "2/3", 0.738], ["O", "6g", 0.0935, 0.2278, 0.7779], ["O", "6g", 0.1908, 0.7117, 0.3318]], "relaxed_in": "r²SCAN", "starting_structure": "a guess, made by putting other elements into another crystal's structure, with its cell estimated from like compounds, by learned potentials and a fit to DFT's volumes"}, "values": {"band_gap_eV": 3.51, "gap_type": "indirect", "valence_top_at": "near k = (0, 0, 0.17)", "conduction_bottom_at": "K", "least_direct_gap_eV": 3.6, "least_direct_gap_at": "near k = (0, 0, 0.21)", "band_gap_with_spin_orbit_eV": 3.47, "least_direct_gap_with_spin_orbit_eV": 3.56}, "ground_state": {"method": "r²SCAN", "program": "dft", "energy_above_hull_meV_per_atom": 5, "band_gap_eV": 2.63, "band_gap_with_spin_orbit_eV": 2.59, "magnetic_order": "none"}, "run_times": {"this_property": ["HSE06 single point with band energies, 2 runs (23 atoms): 47 s (36 k-points, bands at 6 k-points) and 88 s (16 k-points, bands at 3 k-points) on 16 vCPUs.", "HSE06+SOC single point with band energies (23 atoms, 16 k-points, bands at 3 k-points): 5.0 min on 32 vCPUs (Intel Xeon).", "Together these used 3.3 vCPU-hours."]}}